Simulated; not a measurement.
{"material": "Fm-3m NiSi₂(110) on I-42d ZnSiAs₂(110)", "family": "metals on semiconductors and insulators", "design": {"substrate": "ZnSiAs2", "film": "NiSi2", "fit": 1}, "method": "One abrupt interface between two stoichiometric slabs in vacuum, at 0 K, with the film strained to the substrate. Indices are on the axes of each space group's standard setting. Each crystal was relaxed beforehand in r²SCAN+rVV10 in VASP. The learned potential PET-MAD ranked its faces and endings, and with D3 chose the arrangement, and but for magnetic metals and some other magnets set the film's thinning and inner displacements and each slab's far face, which DFT holds as they are. r²SCAN+rVV10 in our DFT code (PAW, 480 eV, dipole correction) relaxed up to 6 Å on each side of the interface, and the same atoms of each slab alone, for up to three pairs of endings. The values are those of the pair with the highest work of separation less the cost of its two cuts, which is the potential's less what the bare slabs gain in DFT. Band edges are those of the unstrained bulk crystals in HSE06, plus any spin–orbit shift from r²SCAN in VASP, lined up by the atoms' potentials in each slab's middle, and followed to the interface along any field there.", "check_against_measurements": {"summary": "The barriers were compared with published measurements on 249 pairs, whatever face was measured and with a pair's two barriers related by its measured gap, and were 0.45 eV off for electrons and 0.53 for holes (root mean square), with the largest misses on wide gaps. Their differences between two substrates under one metal beat predicting none, though for electrons only narrowly without the gaps of over 5 eV, but those between two metals on one substrate didn't: they were 0.44 eV off against 0.38, though 70% of those measured at 0.2 eV or more had the right sign. The works were compared with those of 62 pairs, mostly from liquid drops on ceramics or glass and then raised by 28% (the median by which the solid metals' calculated surface energies exceed their liquids' measured surface tensions), and were 0.76 J/m² too high on average, most of all on nitrides, SiC and diamond, and their differences were worse than predicting none (1.04 against 0.54 J/m²). The dipole is unchecked. Where two metals' barriers were calculated to differ by 0.65 eV or more, the measured difference was typically a third of that, so a ranking of metals is the calculation's, and may not hold in real contacts. The 25 electron barriers that were calculated at 0.6 eV or less, with 1.5 eV or more for holes, were 0.5 eV too low on average. About a fifth of the library was added after this comparison: most of its magnets, ordered alloys and semimetals, every crystal of over 24 atoms, and those with Pr, Nd or a noble gas. Eleven electron barriers with those metals, seven of them Cr's, were then 0.77 eV off, or 0.43 without Cr on BN, which was 2.2 eV too low. Three more were stopped unfinished.", "properties": {"electron barrier": {"bar": "missed, with an error in a change of substrate of 0.63 eV, against a bar of 0.40 and 1.31 for predicting no change", "least_change_taken_as_resolved": "0.65 eV"}, "hole barrier": {"bar": "missed, with an error in a change of substrate of 0.80 eV, against a bar of 0.40 and 1.71 for predicting no change", "least_change_taken_as_resolved": "0.8 eV"}}, "failed": {"a barrier's change between two metals on one substrate": "an error of 0.44 eV, against a bar of 0.40 and 0.38 for predicting no change", "work of separation": "an error in a change of 1.04 J/m², against a bar of 0.45 and 0.54 for predicting no change"}}, "known_limit": "Against measurements of liquid metals on crystals with a gap, this method's works of separation did worse than predicting no change. They are those of ideal, clean faces, and can be many times the measured ones, above all on diamond, SiC and nitrides. Our DFT code often warns that a k-mesh, which is shifted off Γ, lacks the crystal's symmetry. For 107 bulk crystals with that warning, the HSE06 gaps were within 0.1 eV of VASP's. Its effect on the slabs is untested.", "warnings": ["Nothing tests how far the two crystals would react in time, or whether this interface could be grown. Other faces, endings or oxygen contents can give very different values."], "substrate": {"formula": "ZnSiAs2", "space_group": "I-42d", "lattice_lengths_A": [5.592, 5.592, 10.902], "face": "(110)", "cells_in_the_ending": 1, "outer_planes_before_relaxing": "ZnSiAs₂, ZnSiAs₂ at 2.0 Å", "on_the_relaxed_bare_face": "each element's outermost atom lies at a depth of 0.0 Å for As, 0.8 Å for Zn and 0.9 Å for Si", "hse06_gap_eV": 1.69, "r2scan_rvv10_gap_without_spin_orbit_coupling_eV": 1.37, "spin_orbit_coupling_included": true, "bare_ionisation_energy_eV": 5.37, "bare_electron_affinity_eV": 3.67}, "film": {"formula": "NiSi2", "space_group": "Fm-3m", "lattice_lengths_A": [5.375, 5.375, 5.375], "face": "(110)", "cells_in_the_ending": 1, "outer_planes_before_relaxing": "NiSi₂, NiSi₂ at 1.9 Å", "on_the_relaxed_bare_face": "each element's outermost atom lies at a depth of 0.0 Å for Si and 0.1 Å for Ni", "note": "The lattice lengths are the unstrained crystal's, and the bare levels the strained film's.", "bare_work_function_eV": 4.89}, "fit": "2 cells of NiSi₂(110) on 1 of ZnSiAs₂(110), with [1-12] along [1-11], in 43.1 Å² and 90 atoms; the film is strained by +4.0% and +1.4% in the plane and −1.5% along its normal", "values": {"electron_barrier_eV": 0.98, "hole_barrier_eV": 0.71, "work_of_separation_J_per_m2": 1.54, "shortest_distance_across_A": 2.39, "interface_dipole_eV": 0.23}, "standard_errors": {}, "definitions": {"electron_barrier_eV": "The substrate's conduction edge less the Fermi level.", "hole_barrier_eV": "The Fermi level less the substrate's valence edge.", "work_of_separation_J_per_m2": "The energy to part the interface into two relaxed slabs, with the film still strained.", "shortest_distance_across_A": "The shortest distance between an atom of the substrate and one of the film.", "interface_dipole_eV": "How far joining raises the film's levels against the substrate's, from where a common vacuum level puts them."}, "search": ["the learned potential PET-MAD, with D3's dispersion, relaxed 32 placings, and has a work of separation of 1.61 J/m² for this one", "ZnSiAs₂ ends, before relaxing and in one cell of its face, in ZnSiAs₂, ZnSiAs₂ at 2.0 Å", "NiSi₂ ends, before relaxing and in one cell of its face, in NiSi₂, NiSi₂ at 1.9 Å"], "other_endings": [], "bonding": "shortest distance across 2.39 Å (Si–Si, the film's atom first); contacts within 1.17 times their covalent radii and 0.7 Å of both atoms' shortest: Si–Si 2.3 per nm² at 2.39 Å, Ni–As 4.6 per nm² at 2.43–2.46 Å, Si–Zn 4.6 per nm² at 2.43–2.60 Å", "structure": {"cell_A": [[6.734, 0.0, 0.0], [-2.091, 6.401, 0.0], [0.0, 0.0, 50.4]], "symbols": "As Zn Si As As Zn Si As As Zn Si As As Zn Si As As Zn Si As As Zn Si As As Zn Si As As Zn Si As As Zn Si As As Zn Si As As Zn Si As As Zn Si As Ni Si Si Ni Si Si Ni Si Si Ni Si Si Ni Si Si Ni Si Si Ni Si Si Ni Si Si Ni Si Si Ni Si Si Ni Si Si Ni Si Si Ni Si Si Ni Si Si", "substrate_atoms": 48, "positions_from_the_learned_potential_A": [[1.37, 3.94, 7.53], [-0.71, 3.01, 8.33], [1.56, 6.02, 8.35], [5.73, 0.6, 7.84], [2.27, 0.79, 9.83], [2.26, 3.27, 9.78], [-2.06, 6.39, 9.86], [4.59, 4.02, 9.97], [5.69, 0.82, 11.82], [3.38, 0.01, 11.89], [5.69, 3.18, 11.88], [1.19, 3.96, 11.9], [4.56, 3.96, 13.8], [6.73, 0.0, 13.85], [2.32, 3.2, 13.85], [2.29, 0.84, 13.9], [1.25, 4.04, 15.77], [5.69, 3.2, 15.82], [3.37, 0.0, 15.82], [5.6, 0.76, 15.87], [2.23, 0.76, 17.75], [2.32, 3.2, 17.8], [6.73, 0.0, 17.8], [4.61, 4.04, 17.85], [5.66, 0.84, 19.73], [3.37, 0.0, 19.78], [5.69, 3.2, 19.78], [1.19, 3.96, 19.83], [4.56, 3.96, 21.7], [6.73, 0.0, 21.75], [2.32, 3.2, 21.75], [2.29, 0.84, 21.8], [1.25, 4.04, 23.68], [5.69, 3.2, 23.73], [3.37, 0.0, 23.73], [5.6, 0.76, 23.78], [2.23, 0.77, 25.65], [2.31, 3.21, 25.71], [-2.09, 6.39, 25.7], [4.6, 4.03, 25.75], [5.65, 0.84, 27.63], [1.28, 6.37, 27.63], [-1.02, 3.2, 27.66], [1.2, 3.96, 27.74], [4.57, 3.99, 29.58], [-0.02, 0.1, 29.66], [2.29, 3.17, 29.72], [2.35, 0.8, 29.67], [5.66, 3.27, 42.75], [5.63, 0.84, 42.87], [-1.06, 5.7, 42.87], [6.69, 0.06, 40.86], [2.18, 0.89, 41.01], [0.06, 2.43, 41.01], [5.65, 3.26, 39.11], [5.55, 0.9, 39.09], [-0.98, 5.63, 39.09], [6.7, 0.06, 37.25], [2.2, 0.88, 37.25], [0.05, 2.44, 37.25], [5.65, 3.26, 35.39], [5.54, 0.9, 35.42], [-0.99, 5.64, 35.4], [6.69, 0.08, 33.6], [2.18, 0.89, 33.58], [0.03, 2.44, 33.46], [5.61, 3.3, 31.69], [5.57, 0.86, 31.65], [-0.94, 5.63, 31.81], [3.34, 0.07, 42.75], [1.22, 4.04, 42.87], [3.36, 2.5, 42.87], [2.28, 3.26, 40.86], [4.51, 4.09, 41.01], [2.38, 5.63, 41.01], [3.33, 0.06, 39.11], [1.14, 4.1, 39.09], [3.43, 2.43, 39.09], [2.28, 3.26, 37.25], [4.52, 4.08, 37.25], [2.37, 5.64, 37.25], [3.33, 0.06, 35.4], [1.13, 4.1, 35.4], [3.41, 2.44, 35.39], [2.25, 3.27, 33.56], [4.51, 4.1, 33.56], [2.39, 5.64, 33.51], [3.31, 0.06, 31.77], [1.16, 4.08, 31.61], [3.5, 2.36, 31.87]], "relaxed_positions_A": [[1.37, 3.94, 7.53], [-0.71, 3.01, 8.33], [1.56, 6.02, 8.35], [5.73, 0.6, 7.84], [2.27, 0.79, 9.83], [2.26, 3.27, 9.78], [-2.06, 6.39, 9.86], [4.59, 4.02, 9.97], [5.69, 0.82, 11.82], [3.38, 0.01, 11.89], [5.69, 3.18, 11.88], [1.19, 3.96, 11.9], [4.56, 3.96, 13.8], [6.73, 0.0, 13.85], [2.32, 3.2, 13.85], [2.29, 0.84, 13.9], [1.25, 4.04, 15.77], [5.69, 3.2, 15.82], [3.37, 0.0, 15.82], [5.6, 0.76, 15.87], [2.23, 0.76, 17.75], [2.32, 3.2, 17.8], [6.73, 0.0, 17.8], [4.61, 4.04, 17.85], [5.66, 0.84, 19.73], [3.37, 0.0, 19.78], [5.69, 3.2, 19.78], [1.19, 3.96, 19.83], [4.56, 3.96, 21.7], [6.73, 0.0, 21.75], [2.32, 3.2, 21.75], [2.29, 0.84, 21.8], [1.25, 4.04, 23.68], [5.69, 3.2, 23.73], [3.37, 0.0, 23.73], [5.6, 0.76, 23.78], [2.23, 0.77, 25.65], [2.31, 3.21, 25.71], [-2.09, 6.39, 25.7], [4.6, 4.04, 25.75], [5.65, 0.84, 27.61], [1.27, 6.38, 27.64], [-1.03, 3.2, 27.66], [1.19, 3.96, 27.74], [4.55, 3.97, 29.6], [-0.04, 0.1, 29.65], [2.26, 3.18, 29.72], [2.34, 0.81, 29.69], [5.66, 3.27, 42.78], [5.64, 0.84, 42.9], [-1.05, 5.69, 42.9], [6.7, 0.06, 40.89], [2.19, 0.89, 41.04], [0.07, 2.43, 41.04], [5.66, 3.26, 39.14], [5.56, 0.89, 39.13], [-0.97, 5.63, 39.13], [6.7, 0.06, 37.28], [2.2, 0.88, 37.28], [0.06, 2.44, 37.28], [5.66, 3.26, 35.42], [5.56, 0.89, 35.43], [-0.98, 5.64, 35.43], [6.69, 0.08, 33.61], [2.19, 0.89, 33.59], [0.04, 2.44, 33.49], [5.62, 3.29, 31.7], [5.58, 0.86, 31.67], [-0.95, 5.65, 31.81], [3.34, 0.07, 42.78], [1.23, 4.04, 42.9], [3.36, 2.49, 42.9], [2.29, 3.26, 40.89], [4.51, 4.09, 41.04], [2.39, 5.63, 41.04], [3.34, 0.06, 39.14], [1.14, 4.09, 39.13], [3.44, 2.42, 39.13], [2.29, 3.26, 37.28], [4.53, 4.08, 37.28], [2.38, 5.64, 37.28], [3.34, 0.06, 35.43], [1.15, 4.09, 35.41], [3.42, 2.43, 35.42], [2.26, 3.27, 33.57], [4.52, 4.1, 33.56], [2.4, 5.64, 33.53], [3.33, 0.06, 31.78], [1.15, 4.09, 31.63], [3.5, 2.36, 31.86]], "largest_force_eV_per_A": 0.027}, "run_times": ["structure search with the learned potential PET-MAD and D3 (90 atoms): 157 s on 16 vCPUs (AMD EPYC).", "r²SCAN+rVV10 potentials and edges of a bulk crystal in our DFT code (8 atoms): 8 s on 16 vCPUs (AMD EPYC).", "HSE06 band edges of a bulk crystal in our DFT code (8 atoms): 18 s on 16 vCPUs (Intel Xeon).", "r²SCAN+rVV10 relaxation of a slab in our DFT code, 3 runs (42 to 90 atoms): 73 to 429 s each on 16 vCPUs (AMD EPYC, Intel Xeon).", "r²SCAN+rVV10 single point of a slab in our DFT code, 3 runs (42 to 90 atoms): 65 to 281 s each on 16 vCPUs (AMD EPYC, Intel Xeon)."]}